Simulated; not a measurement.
{"series": "Al at the grain boundaries of Rh (fcc)", "what_changes": "the boundary", "about": "These values are gathered from the members' own records, and the series may have further members that aren't given here. A pair of members is compared in the methods that have both. The methods disagree on it if two put it in opposite orders, each by more than any stated margin, and it's otherwise too close to tell if one is within that margin. Signs are counted likewise. A percentage is null where the mean size is within the margin. Agreement between methods doesn't show that they're right.", "quantities": [{"quantity": "segregation energy, in eV: the guest's lowest form at the boundary less its lowest in the bulk, so negative where it's bound", "methods_and_checks": ["r²SCAN relaxations, from a learned potential's search, with the other methods as single points on those structures, scaled to their own lattices. They're at 0 K, with one guest in a small periodic cell. In our tests on 14 cases in metals, twice the area moved the lowest segregation energy by 0.04 eV on average (6% of the mean size, and at most 0.20 eV), and the change in the work of separation by 0.05 eV on average (5% of the mean size, and at most 0.39 eV). Harder searches on other potentials found a form over 0.05 eV lower, in the bulk or at the boundary, in none of 40 random cases, and on the faces in 1 of 40. This sort missed its lab check, of segregation energies in metals. Differences between guests' enthalpies in one metal were off by 0.43 eV, or 139% of their measured size. The median of three of our higher-energy boundaries stood for a polycrystal. Ours is the lowest site's energy at 0 K, while a measurement is made hot, and averages over many sites."], "members": [{"member": "Σ3 (111)[1-10] symmetric tilt boundary", "r²SCAN": -0.09, "PBEsol": -0.08, "RPBE": -0.07}, {"member": "Σ11 (113)[1-10] symmetric tilt boundary", "r²SCAN": -0.1, "PBEsol": -0.13, "RPBE": -0.1}, {"member": "Σ3 (112)[1-10] symmetric tilt boundary", "r²SCAN": -0.09, "PBEsol": -0.12, "RPBE": -0.09}, {"member": "Σ9 (221)[1-10] symmetric tilt boundary", "r²SCAN": -0.09, "PBEsol": -0.08, "RPBE": -0.08}, {"member": "Σ5 (001) twist boundary", "r²SCAN": -0.13, "PBEsol": -0.2, "RPBE": -0.14}, {"member": "Σ9 (114)[1-10] symmetric tilt boundary", "r²SCAN": -0.18, "PBEsol": -0.19, "RPBE": -0.16}, {"member": "Σ7 (321)[-111] symmetric tilt boundary", "r²SCAN": -0.12, "PBEsol": -0.19, "RPBE": -0.14}, {"member": "Σ5 (210)[001] symmetric tilt boundary", "r²SCAN": -0.28, "PBEsol": -0.35, "RPBE": -0.28}, {"member": "Σ5 (310)[001] symmetric tilt boundary", "r²SCAN": -0.15, "PBEsol": -0.21, "RPBE": -0.16}], "agreement": {"margin": 0.05, "all methods": {"on_each_member's_sign": {"agree": 9, "disagree": 0}, "on_each_pair's_order": {"agree": 15, "disagree": 0, "too_close_to_tell": 21}}, "PBEsol against r²SCAN": {"on_each_member's_sign": {"agree": 9, "disagree": 0}, "on_each_pair's_order": {"agree": 15, "disagree": 0, "too_close_to_tell": 21}, "mean_difference": -0.0356, "mean_absolute_difference_as_percent_of_the_mean_size": 29.3, "mean_absolute_difference_in_changes_between_members_as_percent_of_their_mean_size": 60.2}, "RPBE against r²SCAN": {"on_each_member's_sign": {"agree": 9, "disagree": 0}, "on_each_pair's_order": {"agree": 15, "disagree": 0, "too_close_to_tell": 21}, "mean_difference": 0.00111, "mean_absolute_difference_as_percent_of_the_mean_size": 7.3, "mean_absolute_difference_in_changes_between_members_as_percent_of_their_mean_size": 24.6}}}, {"quantity": "change in the ideal work of separation, in eV for each guest, when the boundary is parted into two free faces, with the guest in its lowest form on or just under either face", "methods_and_checks": ["r²SCAN relaxations, from a learned potential's search, with the other methods as single points on those structures, scaled to their own lattices. They're at 0 K, with one guest in a small periodic cell. In our tests on 14 cases in metals, twice the area moved the lowest segregation energy by 0.04 eV on average (6% of the mean size, and at most 0.20 eV), and the change in the work of separation by 0.05 eV on average (5% of the mean size, and at most 0.39 eV). Harder searches on other potentials found a form over 0.05 eV lower, in the bulk or at the boundary, in none of 40 random cases, and on the faces in 1 of 40. This sort passed its lab check, of the sign of a guest's effect on cohesion in metals. Most of those measurements are loose, and the size of the change is unchecked."], "members": [{"member": "Σ3 (111)[1-10] symmetric tilt boundary", "note": "In r²SCAN, on the faces, the cell without the guest is magnetic, which may be an artefact.", "r²SCAN": -0.2, "PBEsol": -0.18, "RPBE": -0.2}, {"member": "Σ11 (113)[1-10] symmetric tilt boundary", "r²SCAN": -0.12, "PBEsol": -0.23, "RPBE": -0.01}, {"member": "Σ3 (112)[1-10] symmetric tilt boundary", "r²SCAN": -0.28, "PBEsol": -0.32, "RPBE": -0.19}, {"member": "Σ9 (221)[1-10] symmetric tilt boundary", "note": "In r²SCAN, on the faces, the cell without the guest is magnetic, which may be an artefact.", "r²SCAN": -0.29, "PBEsol": -0.44, "RPBE": -0.17}, {"member": "Σ5 (001) twist boundary", "r²SCAN": -0.03, "PBEsol": -0.05, "RPBE": 0.0}, {"member": "Σ9 (114)[1-10] symmetric tilt boundary", "note": "In r²SCAN, on the faces, the cell without the guest is magnetic, which may be an artefact. So its faces are metastable, and the value of a guest that disturbs them is unsure by up to about 0.5 eV.", "r²SCAN": -0.27, "PBEsol": -0.24, "RPBE": -0.25}, {"member": "Σ7 (321)[-111] symmetric tilt boundary", "note": "In r²SCAN, on the faces, the cell without the guest is magnetic, which may be an artefact.", "r²SCAN": -0.28, "PBEsol": -0.41, "RPBE": -0.13}, {"member": "Σ5 (210)[001] symmetric tilt boundary", "note": "In r²SCAN, on the faces, the cell without the guest is magnetic, which may be an artefact.", "r²SCAN": -0.11, "PBEsol": -0.2, "RPBE": 0.02}, {"member": "Σ5 (310)[001] symmetric tilt boundary", "r²SCAN": -0.24, "PBEsol": -0.33, "RPBE": -0.07}], "agreement": {"margin": 0.05, "all methods": {"on_each_member's_sign": {"agree": 6, "disagree": 0, "too_close_to_tell": 3}, "on_each_pair's_order": {"agree": 14, "disagree": 7, "too_close_to_tell": 15}}, "PBEsol against r²SCAN": {"on_each_member's_sign": {"agree": 8, "disagree": 0, "too_close_to_tell": 1}, "on_each_pair's_order": {"agree": 20, "disagree": 0, "too_close_to_tell": 16}, "mean_difference": -0.0644, "mean_absolute_difference_as_percent_of_the_mean_size": 37.4, "mean_absolute_difference_in_changes_between_members_as_percent_of_their_mean_size": 72.2}, "RPBE against r²SCAN": {"on_each_member's_sign": {"agree": 6, "disagree": 0, "too_close_to_tell": 3}, "on_each_pair's_order": {"agree": 18, "disagree": 1, "too_close_to_tell": 17}, "mean_difference": 0.0911, "mean_absolute_difference_as_percent_of_the_mean_size": 45.1, "mean_absolute_difference_in_changes_between_members_as_percent_of_their_mean_size": 67.0}}}]}